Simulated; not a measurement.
{"film": "amorphous InGaZnO₄", "defect": "one H in an oxygen vacancy", "series": "Single H atoms in oxygen vacancies in amorphous InGaZnO₄, from site to site", "method": "Plane-wave PAW DFT in our DFT code, at the one k-point (¼, ¼, ¼) and at the film's own fixed lattice. r²SCAN found the structures, with the middle of a smooth cutoff at 330 eV in the searches and then at 540 eV. HSE06, DD-PBE0 and HISS are single points at those structures, at 510 eV. DD-PBE0 has 1/ε∞ = 0.276 of exact exchange, by the film's calculated ε∞, and HISS is a double range-separated hybrid. An even number of electrons was relaxed without spin, and then tested for a lower magnetic state in r²SCAN, but in the hybrids only at saddles with a narrow gap. \"HSE06, relaxed\" is no single point, but has each structure converged again in HSE06. At each charge DFT relaxed starting structures about the site, and for a full shell that stayed there a learned potential proposed more. The lowest form at the site was taken, which needn't be the lowest in the cell. Where hops were searched, it then settled, step by step, into any lower minimum that it reaches with its electrons kept, either over less than 0.2 eV or, if that minimum is no hop away, by a way no higher than its lowest hop. Values are for the settled form unless they say otherwise. Only forms with the H on metal were searched, and a hydroxyl beside trapped electrons may lie lower. Further electrons count as the defect's if a metal within 4.2 Å of the H has a good share of them, so their trap may be a new bond beside it. Some starts at −1 moved metals or an O by 1 to 3 Å to make room for one, and how fast such a form arises is unknown. The learned potential followed up only the first round of those starts, and only where that gave a new or lower form. A hop moves an O or H by over 1.5 Å to another site, or changes what an H is bonded to. It keeps any trapped electrons at every minimum and saddle on its way, and in r²SCAN has a barrier back of at least 0.15 eV. Its barrier is r²SCAN's highest saddle over the start, with no zero-point energy or correction for images. Where it has several, those within 0.1 eV of that one were tested too, and some lower ones, as where its prefactor is large. Its rate adds the waiting time over any of them that lengthens the wait by a quarter or more in some method. An untested one may still be the slowest. A rate is along that one way, and counts no time in any minimum but the start. A hop's end may fall further. A single hop may be undone, so these aren't the activation energies of diffusion. Climbing-image nudged elastic bands (NEBs) ran towards the likeliest neighbouring minima. A saddle was sought at each hump, and any that converged was relaxed down both sides, until saddles, or NEBs with no hump, joined the two ends, or a few rounds had run. The lowest hops found are given, with each sort of end in turn. Rates are from harmonic transition-state theory with quantum modes and no thermal expansion, times Skodje and Truhlar's tunnelling factor for a parabolic barrier. A prefactor is one saddle's rate divided by exp(−barrier/kT), so it includes the zero-point energy, which the barrier leaves out. Every method's rate has r²SCAN's prefactor, in which any other mode within 15 cm⁻¹ of zero counts as 15. The modes are the whole cell's, at the lower cutoff. Structures and charges are r²SCAN's. In, Ga and Zn count as bonded to O within 2.65, 2.35 and 2.5 Å, and to H within 2.45, 2.2 and 2.25. A bond to O is broken or made if it passes that by 0.15 Å on both sides. Coordinates are in Å from the O, the vacant site, the H or the middle of two H.", "film's_making": "The film is modelled by 8 cubic, periodic and stoichiometric cells of 168 atoms, with no surface and no hydrogen of their own. A learned potential cooled each from a melt, at 10 K/ps from 1,900 to 700 K, at no pressure. r²SCAN relaxed the cells to zero pressure, though a cube keeps a shear stress of about 1 GPa, and aged them: it put a vacancy (neutral, and +2) or a proton at each O, or a hydride beside each metal atom, relaxed, undid that and relaxed again, and kept any form that was over 0.04 eV lower with no O–O or metal–metal bond. A wider search can still find lower ones. A sputtered or ALD film isn't made so, and its structure may differ.", "known_errors": "At 34 sites r²SCAN's search was repeated with twice the effort and another seed. Of their 50 lowest barriers, 37 stayed within 0.05 eV. The rest moved by a median of 24%, and three several-fold, mostly as the defect began in another form. At the full cutoff and with opposite finite differences, 12 hops' r²SCAN prefactors moved by 0.08 of a decade (root mean square; 20%), but the harmonic approximation itself wasn't tested. Converged again in cells eight times as large, in r²SCAN at the lower cutoff, 61 barriers moved by 0.10 eV (root mean square; 12% of their mean), and most where the defect rearranges the film widely. Nine more had saddles whose filled level lay over r²SCAN's conduction edge or within 0.3 eV of it, and at least four of those ionised. Even with their electrons kept at the defect, the nine fell by 25% on average (17% in HSE06 at those structures), and two by over 75%. At the same structures, 31 r²SCAN barriers differed in VASP by 0.05 eV (root mean square; 6%). Against the RPA at the same structures, 36 barriers of defects with H were on average 12% lower in r²SCAN, and 7 to 8% in HSE06 and DD-PBE0, while HISS's scattered by 12%. For 24 of bare vacancies, the root mean square difference was 5% in HSE06 and DD-PBE0, 10% in r²SCAN and 14% in HISS.", "lab_check": "We found no measured barrier or rate that is known to be this defect's, so these values are unchecked. Models of films' anneals and transistors' drift that were built on like calculations have missed their tests against measurements.", "cell": {"atoms": "In24 Ga24 Zn24 O96", "side_Å": 12.84, "film's_density_g/cm³": 5.84}, "site": "cell 5, site 159 (Ga2Zn), an O that was chosen at random, apart from its cell's others", "charges": [{"charge": "+1", "start": {"vacant_O_site_in_the_perfect_film": {"its_metals_(and_how_many_O_each_has)": "Ga at 1.85 Å (4 O), Ga at 1.87 Å (4 O), Zn at 1.94 Å (4 O)", "Bader_charge_e": -1.31, "electron's_potential_energy_over_the_mean_at_O_eV": -0.48}, "hydrogen_is": "H on metal", "hydrogen": [{"nearest_O_Å": 2.709, "its_metals": "Ga at 1.63 Å (3 O), Zn at 1.85 Å (3 O)", "Bader_charge_e": -0.44}]}, "search": "48 relaxations at neighbouring places, 28 NEBs and 31 saddles", "hops": [{"hop": "from H on metal to a hydroxyl", "saddles_on_the_way": 1, "H_moves_Å": [2.61], "film's_change": {"furthest_move": "Zn by 0.45 Å"}, "saddle": {"its_unstable_mode_moves_most": "H", "hydrogen": [{"nearest_O_Å": 1.595, "its_metals": "Zn at 1.90 Å (3 O)", "Bader_charge_e": 0.0}], "atoms_within_3.5_Å_of_the_moving_H_xyz": "H 0.00 0.00 0.00; O 0.18 1.57 -0.24; Zn -1.59 -1.05 0.01; Zn -0.72 1.69 1.50; Ga 0.58 -1.95 1.44; O -2.35 0.58 0.81; O 2.70 0.68 0.17; Ga 2.50 -0.57 -1.16; O 1.51 -0.64 -2.63; Ga 1.93 2.52 0.37; O 1.47 1.81 2.20; O 2.29 -2.27 -0.34; O 2.21 -1.35 2.14; Zn -3.02 1.43 -0.86; O -0.59 -1.77 2.91; In -0.16 2.86 -1.95; Ga 2.77 0.41 2.07; O -3.03 -0.60 -1.61", "imaginary_wavenumber_cm⁻¹": 1304}, "end": {"hydrogen_is": "a hydroxyl", "hydrogen": [{"nearest_O_Å": 0.968, "next_O_Å": 2.44, "between_those_O_Å": 2.78, "nearest_O's_metals": "Zn at 2.08 Å (5 O), Ga at 2.13 Å (6 O), In at 2.20 Å (5 O)", "Bader_charge_e": 0.56}], "trapped_electrons": {"of_the_highest_filled_level": "Ga with 3 O has 23% (and gains 0.74 e), Zn with 3 O has 20% (and gains 0.44 e)", "closest_of_those_metals": "Ga–Zn at 2.53 Å, against 3.23 in the perfect film"}}, "end_over_the_start_eV": {"r²SCAN": -0.16, "HSE06": -0.15, "DD-PBE0": -0.12, "HISS": 0.03, "HSE06, relaxed": -0.16}, "barrier_eV": {"r²SCAN": 1.72, "HSE06": 1.9, "DD-PBE0": 1.97, "HISS": 2.28, "HSE06, relaxed": 1.88}, "barrier's_range_across_methods": {"eV": 0.57, "percent_of_their_mean": 29}, "zero-point_change_eV": -0.14, "rates": {"100 °C": {"prefactor_THz": 5600.0, "log10_of_the_rate_per_second": {"r²SCAN": -7.4, "HSE06": -9.9, "DD-PBE0": -10.8, "HISS": -15.1, "HSE06, relaxed": -9.7}, "range_in_decades": 7.6, "H's_rate_over_D's": 4.9}, "250 °C": {"prefactor_THz": 1200.0, "log10_of_the_rate_per_second": {"r²SCAN": -1.4, "HSE06": -3.2, "DD-PBE0": -3.8, "HISS": -6.9, "HSE06, relaxed": -3.0}, "range_in_decades": 5.4, "H's_rate_over_D's": 2.4}, "400 °C": {"prefactor_THz": 700.0, "log10_of_the_rate_per_second": {"r²SCAN": 2.0, "HSE06": 0.6, "DD-PBE0": 0.1, "HISS": -2.2, "HSE06, relaxed": 0.8}, "range_in_decades": 4.2, "H's_rate_over_D's": 1.9}}}, {"hop": "from H on metal to a hydroxyl", "saddles_on_the_way": 3, "H_moves_Å": [2.1], "film's_change": {"furthest_move": "O by 1.16 Å", "move_over_0.5_Å": "4 O, 1 Zn and 1 Ga", "bonds_broken": "2 In–O, 2 Ga–O and 2 Zn–O", "bonds_made": "1 Ga–O and 3 Zn–O"}, "saddle": {"its_unstable_mode_moves_most": "H", "hydrogen": [{"nearest_O_Å": 1.423, "next_O_Å": 2.84, "between_those_O_Å": 3.57, "nearest_O's_metals": "Ga at 1.86 Å (4 O), In at 2.32 Å (6 O), In at 2.34 Å (6 O)", "its_metals": "Ga at 1.86 Å (3 O), Zn at 1.93 Å (3 O)", "Bader_charge_e": -0.04}], "atoms_within_3.5_Å_of_the_moving_H_xyz": "H 0.00 0.00 0.00; O -1.17 -0.80 -0.13; Ga 1.55 0.04 1.03; Zn -0.19 1.66 -0.97; In -0.02 -2.77 0.44; O 0.76 0.08 2.73; O 1.96 -1.82 0.98; Ga -1.55 -1.63 -1.76; O -1.66 1.35 -2.20; O -1.04 2.93 0.25; O 3.13 0.07 -0.88; O 0.73 -2.78 -1.53; O -1.32 -2.30 2.08; In -2.98 -1.02 1.30; O -0.59 -1.03 -3.23; O 1.32 2.95 -1.22; In 2.48 -1.74 -1.70", "imaginary_wavenumber_cm⁻¹": 1266}, "end": {"hydrogen_is": "a hydroxyl", "hydrogen": [{"nearest_O_Å": 0.975, "next_O_Å": 2.56, "between_those_O_Å": 2.97, "nearest_O's_metals": "Ga at 1.90 Å (5 O), In at 2.29 Å (6 O), In at 2.40 Å (6 O)", "Bader_charge_e": 0.53}], "trapped_electrons": {"of_the_highest_filled_level": "Ga with 3 O has 20% (and gains 0.75 e), Zn with 3 O has 13% (and gains 0.39 e)", "closest_of_those_metals": "Ga–Zn at 2.82 Å, against 3.23 in the perfect film"}}, "end_over_the_start_eV": {"r²SCAN": 1.18, "HSE06": 1.29, "DD-PBE0": 1.37, "HISS": 1.72, "HSE06, relaxed": 1.29}, "barrier_eV": {"r²SCAN": 1.91, "HSE06": 2.13, "DD-PBE0": 2.22, "HISS": 2.62, "HSE06, relaxed": 2.13}, "barrier's_range_across_methods": {"eV": 0.71, "percent_of_their_mean": 32}, "zero-point_change_eV": -0.17, "rates": {"100 °C": {"prefactor_THz": 92000.0, "log10_of_the_rate_per_second": {"r²SCAN": -8.9, "HSE06": -11.8, "DD-PBE0": -13.1, "HISS": -18.5, "HSE06, relaxed": -11.8}, "range_in_decades": 9.6, "H's_rate_over_D's": 4.1}, "250 °C": {"prefactor_THz": 20000.0, "log10_of_the_rate_per_second": {"r²SCAN": -2.1, "HSE06": -4.2, "DD-PBE0": -5.1, "HISS": -9.0, "HSE06, relaxed": -4.2}, "range_in_decades": 6.8, "H's_rate_over_D's": 2.3}, "400 °C": {"prefactor_THz": 11000.0, "log10_of_the_rate_per_second": {"r²SCAN": 1.7, "HSE06": 0.1, "DD-PBE0": -0.6, "HISS": -3.6, "HSE06, relaxed": 0.1}, "range_in_decades": 5.3, "H's_rate_over_D's": 1.9}}, "notes": ["Its prefactor is unusually large, as the modes are much softer at the saddle. The harmonic rate may be too high, or another of its saddles may limit it."]}, {"hop": "from H on metal to a hydroxyl", "saddles_on_the_way": 3, "H_moves_Å": [2.46], "film's_change": {"furthest_move": "Ga by 1.53 Å", "move_over_0.5_Å": "1 Ga and 2 O", "bonds_broken": "1 In–O and 2 Ga–O", "bonds_made": "1 Ga–O and 3 Zn–O"}, "saddle": {"its_unstable_mode_moves_most": "H", "hydrogen": [{"nearest_O_Å": 1.326, "next_O_Å": 2.56, "between_those_O_Å": 2.7, "nearest_O's_metals": "Ga at 2.06 Å (4 O), In at 2.13 Å (4 O), In at 2.30 Å (5 O)", "its_metals": "Ga at 1.74 Å (3 O)", "Bader_charge_e": 0.01}], "atoms_within_3.5_Å_of_the_moving_H_xyz": "H 0.00 0.00 0.00; O 1.19 -0.23 -0.55; Ga -0.31 -0.33 1.67; Ga 0.88 1.74 -1.03; Zn -2.42 0.62 -0.09; O 1.47 0.39 2.06; In 0.66 -2.12 -1.38; O 0.07 -2.17 1.51; In 3.02 -0.64 0.78; O -0.28 3.18 -0.56; O 2.15 2.50 0.06; O -3.10 -1.17 0.27; O 1.25 1.50 -2.73; O -1.12 -3.08 -1.10; O -1.17 -0.26 3.27", "imaginary_wavenumber_cm⁻¹": 1300}, "end": {"hydrogen_is": "a hydroxyl", "hydrogen": [{"nearest_O_Å": 0.981, "next_O_Å": 1.72, "between_those_O_Å": 2.68, "nearest_O's_metals": "In at 2.09 Å (4 O), In at 2.13 Å (5 O)", "Bader_charge_e": 0.58}], "trapped_electrons": "weren't traced to particular atoms"}, "end_over_the_start_eV": {"r²SCAN": 1.23, "HSE06": 1.3, "DD-PBE0": 1.37, "HISS": 1.7, "HSE06, relaxed": 1.28}, "barrier_eV": {"r²SCAN": 2.17, "HSE06": 2.35, "DD-PBE0": 2.44, "HISS": 2.85, "HSE06, relaxed": 2.34}, "barrier's_range_across_methods": {"eV": 0.68, "percent_of_their_mean": 28}, "zero-point_change_eV": -0.16, "rates": {"100 °C": {"prefactor_THz": 56000.0, "log10_of_the_rate_per_second": {"r²SCAN": -12.6, "HSE06": -15.1, "DD-PBE0": -16.2, "HISS": -21.8, "HSE06, relaxed": -14.9}, "range_in_decades": 9.2, "H's_rate_over_D's": 3.9}, "250 °C": {"prefactor_THz": 13000.0, "log10_of_the_rate_per_second": {"r²SCAN": -4.8, "HSE06": -6.6, "DD-PBE0": -7.4, "HISS": -11.4, "HSE06, relaxed": -6.5}, "range_in_decades": 6.6, "H's_rate_over_D's": 2.1}, "400 °C": {"prefactor_THz": 7400.0, "log10_of_the_rate_per_second": {"r²SCAN": -0.4, "HSE06": -1.8, "DD-PBE0": -2.4, "HISS": -5.5, "HSE06, relaxed": -1.7}, "range_in_decades": 5.1, "H's_rate_over_D's": 1.8}}, "notes": ["Its prefactor is unusually large, as the modes are much softer at the saddle. The harmonic rate may be too high, or another of its saddles may limit it."]}]}], "note_on_the_runs": "A run of rough relaxations has up to four, with the time of all and the steps of the longest.", "run_times": ["rough r²SCAN relaxations of a search, in our DFT code, 17 runs (168 atoms): 255 to 526 s each on 8 vCPUs (AMD EPYC, Intel Xeon).", "rough r²SCAN bands, with their saddles and descents, in our DFT code, 28 runs (168 atoms): 182 to 2,530 s each on 8 vCPUs (AMD EPYC, Intel Xeon).", "r²SCAN saddle search and single point, in our DFT code, 3 runs (168 atoms): 226 to 281 s each on 8 vCPUs (AMD EPYC).", "single points in HSE06, DD-PBE0, HISS, with the search for lower states, in our DFT code, 6 runs (168 atoms): 37 to 76 s each on one H200.", "HSE06 saddle search and single point, in our DFT code (168 atoms): 31 s on one H100.", "r²SCAN relaxation and single point, in our DFT code, 3 runs (168 atoms): 196 to 226 s each on 8 vCPUs (AMD EPYC).", "HSE06 relaxation and single point, in our DFT code, 3 runs (168 atoms): 21 to 24 s each on one H200.", "the whole cell's rough r²SCAN force constants, by finite differences, in our DFT code, 4 runs (168 atoms): 159 to 220 s each on one H200.", "HSE06 saddle search and single point, in our DFT code, 2 runs (168 atoms): 27 to 31 s each on one H200."]}